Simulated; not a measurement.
{"material": "Fm-3m TaN(100) on R-3m RbErS₂(10-14)", "family": "metals on semiconductors and insulators", "design": {"substrate": "RbErS2", "film": "TaN Fm-3m", "fit": 1}, "method": "One abrupt interface between two stoichiometric slabs in vacuum, at 0 K, with the film strained to the substrate. Indices are on the axes of each space group's standard setting. Each crystal was relaxed beforehand in r²SCAN+rVV10 in VASP. The learned potential PET-MAD ranked its faces and endings, and with D3 chose the arrangement, and but for magnetic metals and some other magnets set the film's thinning and inner displacements and each slab's far face, which DFT holds as they are. r²SCAN+rVV10 in our DFT code (PAW, 480 eV, dipole correction) relaxed up to 6 Å on each side of the interface, and the same atoms of each slab alone, for up to three pairs of endings. The values are those of the pair with the highest work of separation less the cost of its two cuts, which is the potential's less what the bare slabs gain in DFT. Band edges are those of the unstrained bulk crystals in HSE06, plus any spin–orbit shift from r²SCAN in VASP, lined up by the atoms' potentials in each slab's middle, and followed to the interface along any field there.", "check_against_measurements": {"summary": "The barriers were compared with published measurements on 249 pairs, whatever face was measured and with a pair's two barriers related by its measured gap, and were 0.45 eV off for electrons and 0.53 for holes (root mean square), with the largest misses on wide gaps. Their differences between two substrates under one metal beat predicting none, though for electrons only narrowly without the gaps of over 5 eV, but those between two metals on one substrate didn't: they were 0.44 eV off against 0.38, though 70% of those measured at 0.2 eV or more had the right sign. The works were compared with those of 62 pairs, mostly from liquid drops on ceramics or glass and then raised by 28% (the median by which the solid metals' calculated surface energies exceed their liquids' measured surface tensions), and were 0.76 J/m² too high on average, most of all on nitrides, SiC and diamond, and their differences were worse than predicting none (1.04 against 0.54 J/m²). The dipole is unchecked. Where two metals' barriers were calculated to differ by 0.65 eV or more, the measured difference was typically a third of that, so a ranking of metals is the calculation's, and may not hold in real contacts. The 25 electron barriers that were calculated at 0.6 eV or less, with 1.5 eV or more for holes, were 0.5 eV too low on average. About a fifth of the library was added after this comparison: most of its magnets, ordered alloys and semimetals, every crystal of over 24 atoms, and those with Pr, Nd or a noble gas. Eleven electron barriers with those metals, seven of them Cr's, were then 0.77 eV off, or 0.43 without Cr on BN, which was 2.2 eV too low. Three more were stopped unfinished.", "properties": {"electron barrier": {"bar": "missed, with an error in a change of substrate of 0.63 eV, against a bar of 0.40 and 1.31 for predicting no change", "least_change_taken_as_resolved": "0.65 eV"}, "hole barrier": {"bar": "missed, with an error in a change of substrate of 0.80 eV, against a bar of 0.40 and 1.71 for predicting no change", "least_change_taken_as_resolved": "0.8 eV"}}, "failed": {"a barrier's change between two metals on one substrate": "an error of 0.44 eV, against a bar of 0.40 and 0.38 for predicting no change", "work of separation": "an error in a change of 1.04 J/m², against a bar of 0.45 and 0.54 for predicting no change"}}, "known_limit": "Against measurements of liquid metals on crystals with a gap, this method's works of separation did worse than predicting no change. They are those of ideal, clean faces, and can be many times the measured ones, above all on diamond, SiC and nitrides. Where our DFT code holds a lanthanide's 4f shell in the core, it uses pslibrary's PAW files with an added f projector. That projector was set by agreement with VASP, so a repeat in VASP isn't wholly independent.", "warnings": ["The 4f electrons of Er are held in the core, as for a trivalent atom, by pslibrary's PAW files with an added f projector that was set by agreement with VASP.", "Nothing tests how far the two crystals would react in time, or whether this interface could be grown. Other faces, endings or oxygen contents can give very different values."], "caution": "Some of these results are doubtful; see the notes after them.", "substrate": {"formula": "RbErS2", "space_group": "R-3m", "lattice_lengths_A": [3.999, 3.999, 22.825], "face": "(10-14)", "cells_in_the_ending": 1, "outer_planes_before_relaxing": "RbErS, S at 0.5 Å, RbErS at 3.1 Å", "on_the_relaxed_bare_face": "each element's outermost atom lies at a depth of 0.0 Å for Rb, 0.1 Å for S and 0.5 Å for Er", "hse06_gap_eV": 3.16, "r2scan_rvv10_gap_without_spin_orbit_coupling_eV": 2.63, "spin_orbit_coupling_included": true, "bare_ionisation_energy_eV": 5.13, "bare_electron_affinity_eV": 1.96}, "film": {"formula": "TaN", "space_group": "Fm-3m", "lattice_lengths_A": [4.389, 4.389, 4.389], "face": "(100)", "cells_in_the_ending": 1, "outer_planes_before_relaxing": "TaN, TaN at 2.2 Å", "on_the_relaxed_bare_face": "each element's outermost atom lies at a depth of 0.0 Å for N and 0.5 Å for Ta", "note": "The lattice lengths are the unstrained crystal's, and the bare levels the strained film's.", "bare_work_function_eV": 3.62}, "fit": "12 cells of TaN(100) on 3 of RbErS₂(10-14), with [011] along [20-2-1], in 106.8 Å² and 228 atoms; the film is strained by −3.3% and −4.4% in the plane and +2.2% along its normal", "values": {"electron_barrier_eV": 0.77, "hole_barrier_eV": 2.39, "work_of_separation_J_per_m2": 0.95, "shortest_distance_across_A": 2.28, "interface_dipole_eV": 0.89}, "standard_errors": {}, "definitions": {"electron_barrier_eV": "The substrate's conduction edge less the Fermi level.", "hole_barrier_eV": "The Fermi level less the substrate's valence edge.", "work_of_separation_J_per_m2": "The energy to part the interface into two relaxed slabs, with the film still strained.", "shortest_distance_across_A": "The shortest distance between an atom of the substrate and one of the film.", "interface_dipole_eV": "How far joining raises the film's levels against the substrate's, from where a common vacuum level puts them."}, "search": ["the learned potential PET-MAD, with D3's dispersion, relaxed 32 placings, and has a work of separation of 0.93 J/m² for this one", "RbErS₂ ends, before relaxing and in one cell of its face, in RbErS, S at 0.5 Å, RbErS at 3.1 Å", "TaN ends, before relaxing and in one cell of its face, in TaN, TaN at 2.2 Å", "the potential has no spin, and was given Y in place of Er"], "other_endings": [], "bonding": "shortest distance across 2.28 Å (N–Er, the film's atom first); contacts within 1.17 times their covalent radii and 0.7 Å of both atoms' shortest: N–Er 2.8 per nm² at 2.28–2.35 Å, Ta–S 4.7 per nm² at 2.68–3.18 Å, N–Rb 5.6 per nm² at 3.18–3.35 Å, Ta–Rb 3.7 per nm² at 3.40–3.65 Å", "structure": {"cell_A": [[0.0, 8.9, 0.0], [-11.998, 0.0, 0.0], [0.0, 0.0, 48.0]], "symbols": "S Rb Er S S Rb Er S S Rb Er S S Rb Er S S Rb Er S S Rb Er S S Rb Er S S Rb Er S S Rb Er S S Rb Er S S Rb Er S S Rb Er S S Rb Er S S Rb Er S S Rb Er S S Rb Er S S Rb Er S S Rb Er S S Rb Er S S Rb Er S S Rb Er S Ta N Ta N Ta N Ta N Ta N Ta N Ta N Ta N Ta N Ta N Ta N Ta N Ta N Ta N Ta N Ta N Ta N Ta N Ta N Ta N Ta N Ta N Ta N Ta N Ta N Ta N Ta N Ta N Ta N Ta N Ta N Ta N Ta N Ta N Ta N Ta N Ta N Ta N Ta N Ta N Ta N Ta N Ta N Ta N Ta N Ta N Ta N Ta N Ta N Ta N Ta N Ta N Ta N Ta N Ta N Ta N Ta N Ta N Ta N Ta N Ta N Ta N Ta N Ta N Ta N Ta N Ta N Ta N Ta N Ta N Ta N Ta N", "substrate_atoms": 84, "positions_from_the_learned_potential_A": [[-6.0, 0.62, 7.37], [-3.99, 6.87, 7.32], [-4.0, 2.35, 7.81], [-6.0, 4.27, 7.8], [-8.0, 2.45, 10.45], [-6.0, 8.73, 10.55], [-6.0, 4.36, 10.56], [-4.0, 6.2, 10.77], [-6.0, 4.31, 13.35], [-4.0, 1.71, 13.58], [-4.0, 6.16, 13.58], [-6.0, 8.01, 13.8], [-8.0, 6.11, 16.31], [-6.0, 3.51, 16.54], [-6.0, 7.96, 16.54], [-4.0, 0.91, 16.76], [-6.0, 7.91, 19.27], [-4.0, 5.31, 19.5], [-4.0, 0.86, 19.5], [-6.0, 2.7, 19.73], [-8.0, 0.8, 22.28], [-6.01, 7.11, 22.5], [-6.0, 2.67, 22.51], [-3.98, 4.55, 22.8], [-6.01, 2.65, 25.28], [-8.04, 0.07, 25.4], [-8.06, 4.47, 25.4], [-6.15, 6.29, 25.72], [-2.0, 0.62, 7.37], [-11.99, 6.87, 7.32], [-0.0, 2.35, 7.81], [-2.0, 4.27, 7.8], [-4.0, 2.45, 10.45], [-2.0, 8.73, 10.55], [-2.0, 4.36, 10.56], [-0.0, 6.2, 10.77], [-2.0, 4.31, 13.35], [-0.0, 1.71, 13.58], [-0.0, 6.16, 13.58], [-2.0, 8.01, 13.8], [-4.0, 6.11, 16.31], [-2.0, 3.51, 16.54], [-2.0, 7.96, 16.54], [-0.0, 0.91, 16.76], [-2.0, 7.91, 19.27], [-0.0, 5.31, 19.5], [-0.0, 0.86, 19.5], [-2.0, 2.7, 19.73], [-3.99, 0.8, 22.31], [-2.0, 7.12, 22.45], [-2.0, 2.66, 22.49], [-12.0, 4.52, 22.64], [-1.92, 2.67, 25.41], [-3.98, 0.08, 25.47], [-3.99, 4.5, 25.52], [-1.92, 6.34, 25.6], [-10.0, 0.62, 7.37], [-7.99, 6.87, 7.32], [-8.0, 2.35, 7.81], [-10.0, 4.27, 7.8], [-12.0, 2.45, 10.45], [-10.0, 8.73, 10.55], [-10.0, 4.36, 10.56], [-8.0, 6.2, 10.77], [-10.0, 4.31, 13.35], [-8.0, 1.71, 13.58], [-8.0, 6.16, 13.58], [-10.0, 8.01, 13.8], [-12.0, 6.11, 16.31], [-10.0, 3.51, 16.54], [-10.0, 7.96, 16.54], [-8.0, 0.91, 16.76], [-10.0, 7.91, 19.27], [-8.0, 5.31, 19.5], [-8.0, 0.86, 19.5], [-10.0, 2.7, 19.73], [-0.01, 0.8, 22.28], [-9.99, 7.12, 22.4], [-10.0, 2.65, 22.45], [-8.03, 4.52, 22.69], [-10.05, 2.61, 25.36], [-11.98, 0.04, 25.36], [-11.96, 4.54, 25.34], [-10.02, 6.36, 25.51], [-2.73, 4.5, 40.32], [-4.22, 3.02, 40.68], [-4.23, 3.02, 38.28], [-2.73, 4.5, 38.14], [-2.72, 4.5, 35.35], [-4.22, 3.02, 36.14], [-4.21, 3.04, 33.2], [-2.71, 4.51, 33.05], [-2.52, 4.51, 30.46], [-4.2, 3.11, 30.95], [-4.24, 2.99, 28.73], [-2.83, 4.5, 28.14], [-11.72, 4.5, 40.32], [-1.22, 3.02, 40.68], [-1.23, 3.02, 38.28], [-11.72, 4.5, 38.14], [-11.72, 4.5, 35.35], [-1.22, 3.02, 36.14], [-1.19, 3.04, 33.3], [-11.71, 4.51, 33.17], [-11.69, 4.51, 30.17], [-1.11, 3.1, 31.23], [-1.29, 2.98, 28.13], [-11.75, 4.51, 27.86], [-8.72, 4.5, 40.32], [-10.22, 3.02, 40.68], [-10.22, 3.02, 38.28], [-8.72, 4.5, 38.14], [-8.72, 4.5, 35.35], [-10.22, 3.02, 36.14], [-10.23, 3.05, 33.28], [-8.73, 4.5, 33.13], [-8.85, 4.56, 30.27], [-10.25, 3.14, 31.18], [-10.19, 2.96, 28.05], [-8.61, 4.48, 27.94], [-5.72, 4.5, 40.32], [-7.22, 3.02, 40.68], [-7.23, 3.02, 38.28], [-5.72, 4.5, 38.14], [-5.72, 4.5, 35.35], [-7.22, 3.02, 36.14], [-7.24, 3.03, 33.19], [-5.72, 4.51, 32.99], [-5.82, 4.6, 30.62], [-7.29, 3.07, 30.91], [-7.18, 3.0, 28.62], [-5.66, 4.48, 28.33], [-2.73, 7.47, 40.32], [-4.22, 5.99, 40.68], [-4.23, 5.98, 38.28], [-2.73, 7.47, 38.14], [-2.72, 7.47, 35.35], [-4.22, 5.99, 36.14], [-4.21, 5.99, 33.2], [-2.7, 7.47, 32.98], [-2.59, 7.37, 30.65], [-4.15, 5.95, 30.96], [-4.23, 6.02, 28.71], [-2.78, 7.54, 28.36], [-11.72, 7.47, 40.32], [-1.22, 5.99, 40.68], [-1.23, 5.98, 38.28], [-11.72, 7.47, 38.14], [-11.72, 7.47, 35.35], [-1.22, 5.99, 36.14], [-1.19, 5.97, 33.31], [-11.71, 7.48, 33.03], [-11.7, 7.31, 30.44], [-1.11, 5.92, 31.23], [-1.31, 6.05, 28.14], [-11.75, 7.54, 28.13], [-8.72, 7.47, 40.32], [-10.22, 5.99, 40.68], [-10.22, 5.98, 38.28], [-8.72, 7.47, 38.14], [-8.72, 7.47, 35.35], [-10.22, 5.99, 36.14], [-10.22, 5.97, 33.26], [-8.73, 7.49, 33.02], [-8.76, 7.33, 30.5], [-10.25, 5.91, 31.17], [-10.18, 6.07, 28.07], [-8.65, 7.55, 28.17], [-5.72, 7.47, 40.32], [-7.22, 5.99, 40.68], [-7.23, 5.98, 38.28], [-5.72, 7.47, 38.14], [-5.72, 7.47, 35.35], [-7.22, 5.99, 36.14], [-7.26, 5.98, 33.33], [-5.73, 7.48, 32.99], [-5.83, 7.38, 30.7], [-7.35, 5.93, 31.27], [-7.11, 6.04, 28.24], [-5.66, 7.56, 28.42], [-2.73, 1.53, 40.32], [-4.22, 0.05, 40.68], [-4.23, 0.05, 38.28], [-2.73, 1.54, 38.14], [-2.72, 1.54, 35.35], [-4.22, 0.06, 36.14], [-4.2, 0.05, 33.22], [-2.7, 1.55, 32.96], [-2.6, 1.65, 30.64], [-4.15, 0.02, 31.0], [-4.22, 0.09, 28.85], [-2.78, 1.49, 28.29], [-11.72, 1.53, 40.32], [-1.22, 0.05, 40.68], [-1.23, 0.05, 38.28], [-11.72, 1.54, 38.14], [-11.72, 1.54, 35.35], [-1.22, 0.06, 36.14], [-1.2, 0.06, 33.17], [-11.71, 1.54, 33.02], [-11.7, 1.72, 30.44], [-1.11, 0.06, 30.9], [-1.24, 0.06, 28.68], [-11.74, 1.48, 28.11], [-8.72, 1.53, 40.32], [-10.22, 0.05, 40.68], [-10.22, 0.05, 38.28], [-8.72, 1.54, 38.14], [-8.72, 1.54, 35.35], [-10.22, 0.06, 36.14], [-10.23, 0.06, 33.17], [-8.74, 1.55, 32.95], [-8.85, 1.66, 30.55], [-10.27, 0.03, 30.84], [-10.21, 0.06, 28.6], [-8.66, 1.5, 28.22], [-5.72, 1.53, 40.32], [-7.22, 0.05, 40.68], [-7.23, 0.05, 38.28], [-5.72, 1.54, 38.14], [-5.72, 1.54, 35.35], [-7.22, 0.06, 36.14], [-7.24, 0.07, 33.19], [-5.72, 1.54, 32.96], [-5.72, 1.55, 30.7], [-7.33, 0.08, 30.95], [-7.2, 0.07, 28.77], [-5.71, 1.52, 28.37]], "relaxed_positions_A": [[-6.0, 0.62, 7.37], [-3.99, 6.87, 7.32], [-4.0, 2.35, 7.81], [-6.0, 4.27, 7.8], [-8.0, 2.45, 10.45], [-6.0, 8.73, 10.55], [-6.0, 4.36, 10.56], [-4.0, 6.2, 10.77], [-6.0, 4.31, 13.35], [-4.0, 1.71, 13.58], [-4.0, 6.16, 13.58], [-6.0, 8.01, 13.8], [-8.0, 6.11, 16.31], [-6.0, 3.51, 16.54], [-6.0, 7.96, 16.54], [-4.0, 0.91, 16.76], [-6.0, 7.91, 19.27], [-4.0, 5.31, 19.5], [-4.0, 0.86, 19.5], [-6.0, 2.7, 19.73], [-8.0, 0.82, 22.25], [-6.02, 7.11, 22.54], [-6.01, 2.68, 22.49], [-3.99, 4.52, 22.69], [-6.0, 2.68, 25.22], [-8.02, 0.1, 25.46], [-8.12, 4.45, 25.42], [-6.13, 6.21, 25.87], [-2.0, 0.62, 7.37], [-11.99, 6.87, 7.32], [0.0, 2.35, 7.81], [-2.0, 4.27, 7.8], [-4.0, 2.45, 10.45], [-2.0, 8.73, 10.55], [-2.0, 4.36, 10.56], [-0.0, 6.2, 10.77], [-2.0, 4.31, 13.35], [0.0, 1.71, 13.58], [0.0, 6.16, 13.58], [-2.0, 8.01, 13.8], [-4.0, 6.11, 16.31], [-2.0, 3.51, 16.54], [-2.0, 7.96, 16.54], [0.0, 0.91, 16.76], [-2.0, 7.91, 19.27], [0.0, 5.31, 19.5], [0.0, 0.86, 19.5], [-2.0, 2.7, 19.73], [-4.01, 0.82, 22.25], [-2.0, 7.12, 22.43], [-2.01, 2.66, 22.44], [-12.01, 4.49, 22.57], [-1.97, 2.62, 25.24], [-4.01, 0.07, 25.43], [-3.96, 4.49, 25.44], [-1.92, 6.36, 25.59], [-10.0, 0.62, 7.37], [-7.99, 6.87, 7.32], [-8.0, 2.35, 7.81], [-10.0, 4.27, 7.8], [-12.0, 2.45, 10.45], [-10.0, 8.73, 10.55], [-10.0, 4.36, 10.56], [-8.0, 6.2, 10.77], [-10.0, 4.31, 13.35], [-8.0, 1.71, 13.58], [-8.0, 6.16, 13.58], [-10.0, 8.01, 13.8], [-12.0, 6.11, 16.31], [-10.0, 3.51, 16.54], [-10.0, 7.96, 16.54], [-8.0, 0.91, 16.76], [-10.0, 7.91, 19.27], [-8.0, 5.31, 19.5], [-8.0, 0.86, 19.5], [-10.0, 2.7, 19.73], [-0.02, 0.81, 22.21], [-10.01, 7.12, 22.44], [-10.01, 2.65, 22.44], [-8.04, 4.51, 22.67], [-10.08, 2.59, 25.19], [-12.01, 0.07, 25.34], [-12.01, 4.5, 25.28], [-10.12, 6.35, 25.57], [-3.02, 4.5, 40.73], [-4.52, 3.02, 41.09], [-4.52, 3.02, 38.69], [-3.02, 4.5, 38.55], [-3.02, 4.5, 35.76], [-4.52, 3.02, 36.55], [-4.51, 3.01, 33.46], [-3.08, 4.51, 32.97], [-2.92, 4.5, 30.77], [-4.57, 3.05, 30.93], [-4.39, 3.05, 28.73], [-3.19, 4.43, 27.63], [-12.02, 4.5, 40.73], [-1.52, 3.02, 41.09], [-1.52, 3.02, 38.69], [-12.02, 4.5, 38.55], [-12.02, 4.5, 35.76], [-1.52, 3.02, 36.55], [-1.53, 3.0, 33.5], [-12.03, 4.51, 33.39], [-12.0, 4.51, 30.64], [-1.43, 3.1, 31.38], [-1.5, 3.06, 28.26], [-11.98, 4.43, 27.56], [-9.02, 4.5, 40.73], [-10.52, 3.02, 41.09], [-10.52, 3.02, 38.69], [-9.02, 4.5, 38.55], [-9.02, 4.5, 35.76], [-10.52, 3.02, 36.55], [-10.55, 3.0, 33.54], [-9.03, 4.49, 33.21], [-9.09, 4.55, 30.78], [-10.57, 3.12, 31.4], [-10.48, 3.06, 28.32], [-8.81, 4.4, 27.66], [-6.02, 4.5, 40.73], [-7.52, 3.02, 41.09], [-7.52, 3.02, 38.69], [-6.02, 4.5, 38.55], [-6.02, 4.5, 35.76], [-7.52, 3.02, 36.55], [-7.53, 3.0, 33.49], [-6.0, 4.49, 33.02], [-6.15, 4.6, 30.75], [-7.54, 3.03, 31.07], [-7.59, 3.07, 28.77], [-5.95, 4.46, 28.56], [-3.02, 7.47, 40.73], [-4.52, 5.98, 41.09], [-4.52, 5.98, 38.69], [-3.02, 7.47, 38.55], [-3.02, 7.47, 35.76], [-4.52, 5.99, 36.55], [-4.51, 6.0, 33.48], [-3.03, 7.5, 32.86], [-2.89, 7.34, 30.63], [-4.53, 5.98, 30.9], [-4.37, 5.9, 28.7], [-3.04, 7.51, 28.28], [-12.02, 7.47, 40.73], [-1.52, 5.98, 41.09], [-1.52, 5.98, 38.69], [-12.02, 7.47, 38.55], [-12.02, 7.47, 35.76], [-1.52, 5.99, 36.55], [-1.53, 6.01, 33.5], [-12.03, 7.55, 32.88], [-11.99, 7.31, 30.58], [-1.43, 5.92, 31.35], [-1.51, 5.94, 28.2], [-11.99, 7.5, 28.17], [-9.02, 7.47, 40.73], [-10.52, 5.98, 41.09], [-10.52, 5.98, 38.69], [-9.02, 7.47, 38.55], [-9.02, 7.47, 35.76], [-10.52, 5.99, 36.55], [-10.55, 6.02, 33.52], [-9.08, 7.53, 32.92], [-9.04, 7.36, 30.72], [-10.59, 5.92, 31.38], [-10.43, 5.95, 28.21], [-8.92, 7.52, 28.17], [-6.02, 7.47, 40.73], [-7.52, 5.98, 41.09], [-7.52, 5.98, 38.69], [-6.02, 7.47, 38.55], [-6.02, 7.47, 35.76], [-7.52, 5.99, 36.55], [-7.54, 6.0, 33.55], [-5.99, 7.5, 32.95], [-6.17, 7.38, 30.76], [-7.62, 5.95, 31.47], [-7.47, 5.96, 28.44], [-5.92, 7.47, 28.55], [-3.02, 1.53, 40.73], [-4.52, 0.05, 41.09], [-4.52, 0.05, 38.69], [-3.02, 1.54, 38.55], [-3.02, 1.54, 35.76], [-4.52, 0.05, 36.55], [-4.52, 0.06, 33.46], [-3.04, 1.5, 32.85], [-2.88, 1.66, 30.65], [-4.43, 0.01, 30.84], [-4.52, 0.09, 28.78], [-3.0, 1.47, 28.26], [-12.02, 1.53, 40.73], [-1.52, 0.05, 41.09], [-1.52, 0.05, 38.69], [-12.02, 1.54, 38.55], [-12.02, 1.54, 35.76], [-1.52, 0.05, 36.55], [-1.54, 0.05, 33.46], [-12.04, 1.47, 32.9], [-12.0, 1.72, 30.58], [-1.41, 0.06, 30.7], [-1.52, 0.02, 28.63], [-11.97, 1.47, 28.22], [-9.02, 1.53, 40.73], [-10.52, 0.05, 41.09], [-10.52, 0.05, 38.69], [-9.02, 1.54, 38.55], [-9.02, 1.54, 35.76], [-10.52, 0.05, 36.55], [-10.55, 0.06, 33.49], [-9.05, 1.52, 32.94], [-9.14, 1.67, 30.68], [-10.57, 0.05, 30.71], [-10.45, -0.03, 28.63], [-8.99, 1.49, 28.33], [-6.02, 1.53, 40.73], [-7.52, 0.05, 41.09], [-7.52, 0.05, 38.69], [-6.02, 1.54, 38.55], [-6.02, 1.54, 35.76], [-7.52, 0.05, 36.55], [-7.54, 0.05, 33.43], [-6.0, 1.52, 32.95], [-6.04, 1.47, 30.76], [-7.66, 0.09, 31.04], [-7.48, 0.03, 28.86], [-6.01, 1.58, 28.44]], "largest_force_eV_per_A": 0.066}, "notes_on_the_results": {"warnings": ["The joined cell has rearranged, moving an atom of N in TaN by 1.5 Å, and another search could end elsewhere.", "In the joined cell, through much of the slab of TaN, some distances between neighbours have changed by about 0.6 Å beyond any strain, so it may no longer have the structure that is named."]}, "run_times": ["structure search with the learned potential PET-MAD and D3 (228 atoms): 388 s on 16 vCPUs (AMD EPYC).", "r²SCAN+rVV10 potentials and edges of a bulk crystal in our DFT code (4 atoms): 11 s on 16 vCPUs (Intel Xeon).", "HSE06 band edges of a bulk crystal in our DFT code (4 atoms): 19 s on 16 vCPUs (AMD EPYC).", "r²SCAN+rVV10 relaxation of a slab in our DFT code, 6 runs (84 to 228 atoms): 106 to 3,744 s each on 16 vCPUs (AMD EPYC, Intel Xeon).", "r²SCAN+rVV10 single point of a slab in our DFT code (228 atoms): 301 s on 60 vCPUs (AMD EPYC).", "r²SCAN+rVV10 single point of a slab in our DFT code, 2 runs (84 to 144 atoms): 144 to 205 s each on 16 vCPUs (AMD EPYC)."]}